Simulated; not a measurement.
{"reaction": "RhCl(PF3)2 + Al(CH3)3 → Rh(CH3)(PF3)2 + Al(CH3)2Cl", "what": "Exchange of ligands in the gas: Cl on Rh changes places with CH3 on the Al of Al(CH3)3.", "about": "One reaction of two uncharged molecules in the gas. The first is a precursor for atomic layer or chemical vapour deposition, a fragment of one or the product of its earlier exchanges, and the other a co-reactant, etchant, by-product or radical that it may meet. Such reactions run where doses overlap, and are only analogues of those on a surface. The reaction was listed by rule, so the same pair may react faster in another way, and its molecules may never have been made. Each is taken as a monomer, though some, such as BH3 and many of Al's, dimerise. Formulas show which atoms are joined, and no multiple bonds.", "method": {"program": "PySCF 2.15.1, in Gaussian basis sets with density fitting. Elements beyond Kr have scalar-relativistic core potentials, and lighter ones no relativity.", "search": "The learned potential OrbMol-v2 searched each molecule's shapes, conformers and spins. It sought the path from random guesses with the bonds half made, and by drawing the free molecules together, and followed each saddle down on both sides. Isomers of one complex are taken to interconvert freely.", "structures": "The lowest few forms of each molecule and the lowest path's saddles were relaxed in ωB97X-D3(BJ), in def2-TZVP with def2-SVP on C and H. So were that path's intermediates, and the reactants' complex and the deepest one where the potential binds them by over 34 kJ/mol, in one whole spin. That functional also gave the harmonic vibrations (by finite differences), the dipoles, the Mayer bond orders and the Hirshfeld charges, whose free atoms are spherical, spin-restricted Hartree–Fock ones.", "energies": "Single points on those structures in def2-TZVPD, with no counterpoise correction. ωB97M-V is the main method, and each molecule has the spin that is lowest in it. Open shells are unrestricted, and so is a singlet saddle, pair's complex or molecule with a partly filled d shell, where ωB97X-D3(BJ) finds that lower. Those states were tested for stability only in that functional, from which the others start. The d⁰ molecules of Cr, Ru and Os were tested too, unless a doubt says otherwise, but are taken as open shells only where all four functionals prefer that by 8 kJ/mol or more, since exact exchange favours it. Other singlet molecules are restricted and untested. r²SCAN has no exact exchange, and usually puts barriers too low. Spin–orbit coupling is left out, but for the levels of free O, OH and halogen atoms, which are from separate first-order PBE0 runs in our DFT code.", "CCSD(T)": "On restricted Hartree–Fock orbitals with a frozen core, in def2-TZVPP, plus MP2's change on going to def2-QZVPP. It isn't extrapolated to a complete basis. Transition metals' outer s and p shells, and the d shells of Ga to Br and In to I, are correlated in these valence bases with no counterpoise correction, which overbinds their saddles and complexes (by up to 26 kJ/mol, or 39%, in a few tests in MP2).", "thermal_terms": "Ideal gases at 1 bar, of rigid rotors with unscaled harmonic vibrations, each in one conformer. The entropy of modes under about 100 cm⁻¹ is damped by Grimme's formula. All the methods share these terms.", "rates": "Transition-state theory from the free reactants over each saddle, with Eckart's tunnelling. That is in series with their meeting, as hard spheres 5 Å across, and with the products' parting, by detailed balance with such a meeting (or for a single product, with its falling apart at kT/h). They're forward rates, in the limit of high pressure, with any complex in a steady state. An error of 10 kJ/mol changes one eightfold at 300 °C. The shared entropies' error can be tenfold too, and isn't in the spread."}, "known_errors": ["Against measurements on small molecules, ωB97M-V missed three of our five marks. Its reaction enthalpies are off by 7 kJ/mol on average (8%) in 27 cases with no transition metal, which passed, and by 20 (24%) in 14 with one, which missed. Its 16 rates of abstraction are off threefold on average, which passed. Its 12 other rates are off twentyfold, and their changes between like cases by 106%, which missed. The worst are its only two of transition metals: Ti(NMe2)4 with NH3 is ten million times too slow, for no known reason, and Fe(CO)4 with H2, which changes spin, 20,000 times too fast. Its 20 activation energies are off by 7 kJ/mol (42%), which missed. In that order CCSD(T), which lacks that Ti case, is off by 6%, 16%, elevenfold, eightfold and 21%. Four more cases have no calculated rate. Nearly all the rates are of silanes and germanes, and none is of Mo, W, Ru, Rh or Ir, nor of an exchange between centres, a silylation, an addition to an oxo or a transfer of O.", "In 47 random cases with a rate, most of them small, a separate search from other random starts gave one over ten times higher in 1 (2%), by 300,000 times, and over ten times lower in 2.", "DFT refines only the potential's lowest saddle for a stage, unless that fails. "], "molecules": {"RhCl(PF3)2": {"spin": "singlet", "reacting_bonds": ["Rh–Cl 2.26 Å, order 0.86"], "charges_e": ["Rh +0.13"], "dipole_D": 2.99, "symmetry_number": 1}, "Al(CH3)3": {"spin": "singlet", "reacting_bonds": ["Al–C 1.96 Å, order 1.05"], "dipole_D": 0.01, "symmetry_number": 6}, "Rh(CH3)(PF3)2": {"spin": "singlet", "reacting_bonds": ["Rh–C 2.06 Å, order 0.85"], "charges_e": ["Rh +0.12"], "dipole_D": 2.17, "symmetry_number": 1}, "Al(CH3)2Cl": {"spin": "singlet", "reacting_bonds": ["Al–Cl 2.11 Å, order 1.14"], "charges_e": ["Al +0.58"], "dipole_D": 2.18, "symmetry_number": 2}}, "reaction_enthalpy_at_298_K_kJ_mol": {"ωB97M-V": -44.4, "PW6B95-D3(BJ)": -42.7, "PBE0-D3(BJ)": -41.6, "r²SCAN-D4": -38.4, "CCSD(T)": -40.6, "range": "6.0 kJ/mol, 14% of their mean size", "signs": "agree"}, "of_which_zero_point_kJ_mol": 1.2, "reaction_entropy_at_298_K_J_mol_K": 9.5, "ωB97M-V_reaction_free_energy_at_1_bar_kJ_mol": {"100 °C": -48.3, "200 °C": -49.8, "300 °C": -51.4, "400 °C": -53.1}, "paths": [{"whole_spin": "singlet", "tries": 64, "path": "The lowest found. A lower one may exist.", "stages": [{"saddle_between": "the reactants' complex and an intermediate with both the old and the new bonds, by descents on the potential, whose saddle is like this one", "imaginary_mode_cm-1": "44i", "enthalpy_over_the_free_reactants_at_298_K_kJ_mol": {"ωB97M-V": -136.9, "PW6B95-D3(BJ)": -138.4, "PBE0-D3(BJ)": -138.4, "r²SCAN-D4": -140.8, "range": "3.9 kJ/mol, 3% of their mean size", "signs": "agree"}, "of_which_zero_point_kJ_mol": 8.3, "entropy_at_298_K_J_mol_K": -210.2, "parting": ["Rh–Cl 2.32 Å, order 0.83", "Al–C 2.16 Å, order 0.49"], "forming": ["Rh–C 2.18 Å, order 0.67", "Al–Cl 3.09 Å, order 0.07"], "other_bonds_between_the_two": ["Rh–Al 2.42 Å, order 0.52"], "charge_on_the_first_reactants_atoms_e": 0.02, "structure_Å": "Rh 0.00 0.00 0.00; Cl -2.01 -1.11 -0.29; F 2.38 1.84 -1.12; P 1.86 1.04 0.11; F 1.99 2.18 1.17; F 3.17 0.27 0.46; F -1.64 1.52 -2.27; P -1.11 1.69 -0.82; F -2.41 2.18 -0.13; F -0.41 3.08 -1.00; Al 0.75 -1.72 -1.53; C -0.17 -3.31 -2.17; H -0.86 -3.74 -1.44; H -0.75 -3.06 -3.07; H 0.56 -4.08 -2.47; C 2.27 -1.04 -2.57; H 3.16 -0.82 -1.97; H 2.56 -1.79 -3.33; H 2.00 -0.12 -3.11; C 0.92 -1.88 0.63; H 1.10 -1.50 1.64; H 1.92 -2.27 0.33; H 0.21 -2.71 0.71"}, {"no_barrier": "On the potential the free products can fall together into an intermediate with both the old and the new bonds with no barrier. ωB97X-D3(BJ) single points at 24 places on that approach, from +4 to -158 kJ/mol over those molecules in their lowest spins, show none over 4 kJ/mol, though one between two of them wouldn't show, and that functional and basis tend to bind more than ωB97M-V does."}], "lowest_complexes_found": [{"what": "the products' complex", "enthalpy_over_the_free_reactants_at_298_K_kJ_mol": {"ωB97M-V": -184.4, "PW6B95-D3(BJ)": -182.9, "PBE0-D3(BJ)": -185.0, "r²SCAN-D4": -187.8, "range": "4.9 kJ/mol, 3% of their mean size", "signs": "agree"}, "entropy_at_298_K_J_mol_K": -197.8, "parting": ["Rh–Cl 3.73 Å, order 0.00", "Al–C 3.01 Å, order 0.06"], "forming": ["Rh–C 2.10 Å, order 0.91", "Al–Cl 2.13 Å, order 1.10"], "other_bonds_between_the_two": ["Rh–Al 2.33 Å, order 0.68", "Rh–C 2.22 Å, order 0.59"], "charge_on_the_first_reactants_atoms_e": -0.01}, {"what": "an intermediate with both the old and the new bonds", "enthalpy_over_the_free_reactants_at_298_K_kJ_mol": {"ωB97M-V": -167.2, "PW6B95-D3(BJ)": -168.7, "PBE0-D3(BJ)": -166.8, "r²SCAN-D4": -163.8, "range": "4.9 kJ/mol, 3% of their mean size", "signs": "agree"}, "entropy_at_298_K_J_mol_K": -189.6, "parting": ["Rh–Cl 2.40 Å, order 0.56", "Al–C 2.22 Å, order 0.44"], "forming": ["Rh–C 2.19 Å, order 0.63", "Al–Cl 2.28 Å, order 0.61"], "other_bonds_between_the_two": ["Rh–Al 2.63 Å, order 0.26"], "charge_on_the_first_reactants_atoms_e": 0.07}, {"what": "the reactants' complex", "enthalpy_over_the_free_reactants_at_298_K_kJ_mol": {"ωB97M-V": -135.9, "PW6B95-D3(BJ)": -136.8, "PBE0-D3(BJ)": -138.7, "r²SCAN-D4": -143.5, "range": "7.6 kJ/mol, 5% of their mean size", "signs": "agree"}, "entropy_at_298_K_J_mol_K": -194.8, "parting": ["Rh–Cl 2.32 Å, order 0.85", "Al–C 2.17 Å, order 0.48"], "forming": ["Rh–C 2.18 Å, order 0.68", "Al–Cl 3.46 Å, order 0.00"], "other_bonds_between_the_two": ["Rh–Al 2.40 Å, order 0.59"], "charge_on_the_first_reactants_atoms_e": 0.01}]}], "rates": {"°C": [100, 200, 300, 400], "log10_rate_constant_cm3_per_molecule_and_s": {"ωB97M-V": [-9.5, -9.5, -9.4, -9.4], "PW6B95-D3(BJ)": [-9.5, -9.5, -9.4, -9.4], "PBE0-D3(BJ)": [-9.5, -9.5, -9.4, -9.4], "r²SCAN-D4": [-9.5, -9.5, -9.4, -9.4], "range": [0.0, 0.0, 0.0, 0.0]}, "ωB97M-V_log10_chance_per_collision": [0.0, 0.0, 0.0, 0.0], "ωB97M-V_limited_at_300_°C_by": "the reactants' meeting, so this is only a ceiling, and the need to line up can make the real rate far lower", "ωB97M-V_tunnelling_factor_at_the_highest_saddle": [1.0, 1.0, 1.0, 1.0]}, "doubts": ["Some of these results are doubtful; see the notes after them."], "notes_on_the_results": {"doubts": ["Its highest saddle lies below the free reactants in electronic energy, where transition-state theory overstates the rate. No barrier was sought on the way into the complex before it.", "At 100 °C and 1 bar a complex's free energy in ωB97M-V is 62 kJ/mol under both the free reactants' and the products'. So once collisions have cooled it the pair can be held there, and the products may come far more slowly than this rate, which counts only free reactants."]}, "run_times": ["search over shapes, conformers and spins, with the learned potential OrbMol-v2, 4 runs (10 to 13 atoms): 20 to 49 s each on 4 vCPUs (AMD EPYC, Intel Xeon).", "ωB97X-D3(BJ) relaxations and vibrations, and single points in four functionals, in PySCF, 2 runs (10 to 13 atoms): 1,012 to 1,721 s each on 16 vCPUs (AMD EPYC).", "ωB97X-D3(BJ) relaxations and vibrations, and single points in four functionals, in PySCF, 2 runs (10 to 13 atoms): 141 to 320 s each on 4 vCPUs (AMD EPYC).", "search for a reaction's path, with the learned potential OrbMol-v2 (23 atoms): 451 s on 16 vCPUs (Intel Xeon).", "ωB97X-D3(BJ) saddle search and vibrations, and single points in four functionals, in PySCF (23 atoms): 3,525 s on 32 vCPUs (Intel Xeon).", "ωB97X-D3(BJ) single points along a path, in PySCF (23 atoms): 2,841 s on 32 vCPUs (Intel Xeon).", "ωB97X-D3(BJ) relaxation of a complex, its vibrations, and single points in four functionals, in PySCF, 3 runs (23 atoms): 2,734 to 3,375 s each on 32 vCPUs (AMD EPYC).", "CCSD(T) in a triple-zeta basis, and MP2 in that and a quadruple-zeta one, in PySCF, 2 runs (10 to 13 atoms): 4,893 to 5,092 s each on 32 vCPUs (AMD EPYC, Intel Xeon).", "CCSD(T) in a triple-zeta basis, and MP2 in that and a quadruple-zeta one, in PySCF, 2 runs (10 to 13 atoms): 167 to 398 s each on 8 vCPUs (AMD EPYC)."]}